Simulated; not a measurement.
{"series": "Wet etching by ClO⁻, as an oxidant, with 3 further water molecules: M(OH)₂ with two M′H₃ groups, one of which leaves", "what_changes": "the elements M and M′", "about": "These values are gathered from the members' own records, and the series may have further members that aren't given here. A pair of members is compared in the methods that have both. The methods disagree on it if two put it in opposite orders, each by more than any stated margin, and it's otherwise too close to tell if one is within that margin. Signs are counted likewise. A percentage is null where the mean size is within the margin. Agreement between methods doesn't show that they're right.", "quantities": [{"quantity": "the free-energy barrier at 25 °C, in kJ/mol, as the largest rise from the separate reactants, their complex or an intermediate", "methods_and_checks": ["Each cluster is a free molecule, whose name gives the bond that breaks after a dash, or as atoms 1 and 2 of its SMILES, and one step's rate isn't a film's etch rate. The functionals' values are def2-TZVPD single points by PySCF 2.15.1, in SMD water unless another continuum is named, on B3LYP-D4's structures, which a learned potential proposed, and with B3LYP-D4's vibrations. Any CCSD(T) is Psi4 1.11's DLPNO, with MP2's correction to the basis limit and ωB97M-V's solvation. The separate reactants are the cluster alone, and the etchant with its waters, each at 1 mol/L but for water, which is pure. Every method's barrier is along the path whose top is the lowest found by ωB97M-V, though it may start from a minimum beside that path, and every method's highest free energy is on that same path, which needn't be the lowest by the other methods. These calculations missed their check against measurements. ωB97M-V's barriers are 13 kJ/mol (17%) off on average for molecules in water, and order 49 of 53 clearly different pairs rightly, but its differences are about as far off as the measured ones are large. Against films' etch rates it's 27 kJ/mol (30%) off for Si, Ge and their compounds, and 44 (54%) too low for metals' oxides. It orders only 24 of 35 clear pairs of films rightly, and wrongly makes nitride faster than silica in dilute HF, and Ge slower than Si in H₂O₂.", "The products' complex is the lowest oxidised form that was found, which may lie further steps beyond the last saddle.", "The search sought only the transfer of the oxidant's O, and not of its Cl, which may be much faster."], "members": [{"member": "Si(SiH₃)(OH)₂–SiH₃", "note": "Oxidation in one step.", "ωB97M-V": 39.6, "LC-ωPBE-D3(BJ)": 48.2, "CCSD(T)": 44.5, "ωB97M-V in C-PCM": 37.3}, {"member": "Si(GeH₃)(OH)₂–GeH₃", "note": "Oxidation in several steps. Its record lists a doubt.", "ωB97M-V": 40.0, "PBE0-D3(BJ)": 45.0, "r²SCAN-D4": 37.3, "LC-ωPBE-D3(BJ)": 59.4, "ωB97M-V in C-PCM": 38.5}, {"member": "Ge(SiH₃)(OH)₂–SiH₃", "note": "Oxidation in several steps.", "ωB97M-V": 41.7, "PBE0-D3(BJ)": 37.3, "LC-ωPBE-D3(BJ)": 63.2, "ωB97M-V in C-PCM": 33.5}, {"member": "Ge(GeH₃)(OH)₂–GeH₃", "note": "Oxidation in several steps.", "ωB97M-V": 85.4, "PBE0-D3(BJ)": 71.4, "r²SCAN-D4": 40.5, "LC-ωPBE-D3(BJ)": 113.5, "ωB97M-V in C-PCM": 71.7}]}, {"quantity": "the path's highest free energy above the separate reactants at 25 °C, in kJ/mol", "methods_and_checks": ["Each cluster is a free molecule, whose name gives the bond that breaks after a dash, or as atoms 1 and 2 of its SMILES, and one step's rate isn't a film's etch rate. The functionals' values are def2-TZVPD single points by PySCF 2.15.1, in SMD water unless another continuum is named, on B3LYP-D4's structures, which a learned potential proposed, and with B3LYP-D4's vibrations. Any CCSD(T) is Psi4 1.11's DLPNO, with MP2's correction to the basis limit and ωB97M-V's solvation. The separate reactants are the cluster alone, and the etchant with its waters, each at 1 mol/L but for water, which is pure. Every method's barrier is along the path whose top is the lowest found by ωB97M-V, though it may start from a minimum beside that path, and every method's highest free energy is on that same path, which needn't be the lowest by the other methods. These calculations missed their check against measurements. ωB97M-V's barriers are 13 kJ/mol (17%) off on average for molecules in water, and order 49 of 53 clearly different pairs rightly, but its differences are about as far off as the measured ones are large. Against films' etch rates it's 27 kJ/mol (30%) off for Si, Ge and their compounds, and 44 (54%) too low for metals' oxides. It orders only 24 of 35 clear pairs of films rightly, and wrongly makes nitride faster than silica in dilute HF, and Ge slower than Si in H₂O₂.", "The products' complex is the lowest oxidised form that was found, which may lie further steps beyond the last saddle.", "The search sought only the transfer of the oxidant's O, and not of its Cl, which may be much faster."], "members": [{"member": "Si(SiH₃)(OH)₂–SiH₃", "ωB97M-V": 39.6, "LC-ωPBE-D3(BJ)": 48.2, "CCSD(T)": 44.5, "ωB97M-V in C-PCM": 37.3}, {"member": "Si(GeH₃)(OH)₂–GeH₃", "ωB97M-V": 40.0, "PBE0-D3(BJ)": 45.0, "r²SCAN-D4": 37.3, "LC-ωPBE-D3(BJ)": 59.4, "ωB97M-V in C-PCM": 38.5}, {"member": "Ge(SiH₃)(OH)₂–SiH₃", "ωB97M-V": 41.7, "PBE0-D3(BJ)": 37.3, "LC-ωPBE-D3(BJ)": 63.2, "ωB97M-V in C-PCM": 33.5}, {"member": "Ge(GeH₃)(OH)₂–GeH₃", "ωB97M-V": 85.4, "PBE0-D3(BJ)": 71.4, "r²SCAN-D4": 40.5, "LC-ωPBE-D3(BJ)": 113.5, "ωB97M-V in C-PCM": 71.7}]}]}